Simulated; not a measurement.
{"formula": "KS2F9", "space_group": "P-1", "property": "orbital make-up of the electronic states", "method": {"name": "r²SCAN+rVV10, with Löwdin's projections of the states", "program": "our DFT code", "known_error": "In our tests on 61 crystals, our DFT code and VASP agreed within 0.05 eV on a centre and 1 point on a share nine times in ten, but another choice of orbitals often changes a share by 10 to 60% of itself, and typically moves a centre by 0.1 eV, or by 0.3 for an early metal's d and 0.7 for a metal's p."}, "notes": ["Our DFT code projects the states on free atoms' orbitals, made orthogonal by Löwdin's method, and our own script averages over energy, so counts and shares are approximate.", "A shell's centre is the mean energy of the middle 80% of its filled states, over all its element's atoms, and its marks are the means around their 10% and 90% points. Its count includes its share of the bonds, so a formally empty shell has one too.", "What a shell has below the lowest energy that is counted, as in the 2s bands of N, O and F, is left out, so its count can be short.", "Energies are from the valence-band top, and states are counted down to −12 eV, or −17 for K 3p. A shell may have gaps between its marks, so its centre is a mean and needn't be a level. Weight in a distant band can pull a mark far out, and the centre too.", "The shares of the highest filled and the lowest empty state are means over any states that are degenerate with them. Those within 0.3 eV can differ, since a flatter band nearby can outweigh that state.", "The rest of the states lies in shells that aren't named, such as most elements' outer s, or in no orbital, as between the atoms. Most metals' empty p shells aren't projected on, so their neighbours' counts and shares take in part of that weight.", "The remaining notes are on the crystal's structure and ground state.", "The gap of a halide in r²SCAN+rVV10 is typically 25 to 35% too narrow, by our tests."], "values": {"filled_shells": {"K 3p": {"electrons_per_atom": 6.0, "centre_eV": -10.84, "lower_mark_eV": -10.9, "upper_mark_eV": -10.8}, "S 3p": {"electrons_per_atom": 1.8, "centre_eV": -6.57, "lower_mark_eV": -8.8, "upper_mark_eV": -0.9}, "F 2p": {"electrons_per_atom": 5.3, "centre_eV": -4.18, "lower_mark_eV": -7.8, "upper_mark_eV": -1.9}}, "shares_within_0.3_eV_of_the_valence_band_top_percent": {"F 2p": 61, "S 3p": 16, "the rest": 23}, "shares_within_0.3_eV_of_the_conduction_band_bottom_percent": {"S 3p": 65, "F 2p": 23, "the rest": 12}, "shares_of_the_highest_filled_state_percent": {"F 2p": 61, "S 3p": 17, "the rest": 23}, "shares_of_the_lowest_empty_state_percent": {"S 3p": 66, "F 2p": 23, "the rest": 11}}, "structure": {"cell": {"a": 4.531, "b": 8.598, "c": 9.248, "alpha": 107.42, "beta": 90.85, "gamma": 98.88}, "sites": [["K", "2i", 0.1774, 0.2942, 0.0276], ["S", "2i", 0.1008, 0.4039, 0.6897], ["S", "2i", 0.4045, 0.9508, 0.7163], ["F", "2i", 0.1036, 0.724, 0.4584], ["F", "2i", 0.0729, 0.4398, 0.3257], ["F", "2i", 0.1654, 0.6331, 0.2073], ["F", "2i", 0.1445, 0.9397, 0.8546], ["F", "2i", 0.2792, 0.5442, 0.8846], ["F", "2i", 0.2282, 0.2322, 0.7282], ["F", "2i", 0.3151, 0.0378, 0.3908], ["F", "2i", 0.3945, 0.919, 0.1473], ["F", "2i", 0.4947, 0.7897, 0.7367]], "relaxed_in": "r²SCAN+rVV10", "starting_structure": "a guess, made by putting other elements into another crystal's structure, and relaxing or resizing it with learned potentials"}, "ground_state": {"method": "r²SCAN+rVV10", "program": "our DFT code", "energy_above_hull_meV_per_atom": 41, "magnetic_order": "none"}, "notes_on_the_results": {"notes": ["The highest energy at which K 3p holds most of the states is −10.74 eV, and the next band begins 1.60 eV above that."]}, "run_times": {"this_property": ["Our DFT code, r²SCAN+rVV10 single point with density of states (24 atoms, 54 k-points, 637-point k-mesh for the density of states): 79 s on 16 vCPUs (Intel Xeon)."]}}